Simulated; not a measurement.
{"formula": "Ca3AgIn3Sn2", "space_group": "P-62m", "property": "plasma frequency and Fermi velocity", "method": {"name": "r²SCAN", "program": "The DFT code and BoltzTraP2 26.3.1", "known_error": "In our tests on 28 metals, its plasma frequencies missed the measured ones by 13% in the median and were mostly too high, most of all in the magnets Fe and FeSn, at 1.7 and 2.6 times the measured."}, "notes": ["BoltzTraP2 interpolated the bands from 96 irreducible k-points. The sums over the Fermi surface are at 300 K, without spin–orbit coupling. The plasma frequency is Drude's, unscreened. All electrons are taken to have one mean free path λ, which isn't calculated. Correlations that make electrons heavier are left out."], "values": {"plasma_frequency_eV": 3.19, "rms_fermi_velocity_1e5_m_per_s": 7.03, "resistivity_times_mean_free_path_1e-16_ohm_m2": 35.6, "lowest_plasma_frequency_eV": 3.05, "highest_plasma_frequency_eV": 3.45, "resistivity_times_mean_free_path_along_best_axis_1e-16_ohm_m2": 27.8, "resistivity_times_mean_free_path_along_worst_axis_1e-16_ohm_m2": 41.5}, "structure": {"cell": {"a": 7.67, "c": 4.628}, "sites": [["Ca", "3f", 0.4132, 0, 0], ["Ag", "1a", 0, 0, 0], ["In", "3g", 0.7617, 0, 0.5], ["Sn", "2d", "1/3", "2/3", 0.5]], "relaxed_in": "r²SCAN", "starting_structure": "a guess, made by putting other elements into a known structure and scaling its cell"}, "ground_state": {"method": "r²SCAN", "program": "dft", "energy_above_hull_meV_per_atom": 2, "magnetic_order": "none"}, "notes_on_the_results": {"notes": ["The plasma frequency is 3.05 eV in the ab plane and 3.45 along c, with a root mean square of 3.19. On their own k-mesh, these sums have 0.21 states per eV and atom at the Fermi level.", "The resistivity times λ is 41.5 × 10⁻¹⁶ Ω m² in the ab plane and 27.8 along c, with a harmonic mean of 35.6."]}, "run_times": {"this_property": ["r²SCAN single point with band energies (9 atoms, 225 k-points, bands at 42 k-points): 20 s on 4 vCPUs (AMD EPYC).", "r²SCAN single point with band energies, 2 runs (9 atoms, 225 k-points): 13 s (bands at 96 k-points) and 20 s (bands at 320 k-points) on 16 vCPUs (AMD EPYC).", "BoltzTraP2, band interpolation and Boltzmann transport, 2 runs (9 atoms, 5 bands): 6 s (42 irreducible k-points) and 7 s (96 irreducible k-points) on 4 vCPUs (Intel Xeon).", "Together these used 11 vCPU-minutes."]}}